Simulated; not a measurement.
{"formula": "CuCrSe4", "space_group": "P2_1/c", "property": "magnetic ground state among collinear orders", "method": {"name": "r²SCAN", "program": "dft", "known_error": "On metals of V to Ni other than oxides and halides in our tests, it told rightly whether a magnet has a net moment or is an antiferromagnet in 82 of 96, made strong magnets' net moments 14% too large on average, and gave moments to 13 of 22 that have no magnetic order. Its competing phases and elements may have used any of our builds. Put on one zero, their energies agreed within 0.13 meV per atom in nine of ten, but about one magnetic run in fifty ended in another state."}, "notes": ["The moments are spins alone, and a site's is that within a sphere whose radius is about 0.4 of its atom's shortest bond.", "A label such as Se1 counts that element's sites, in the structure's order.", "Plain r²SCAN's moments in the antiferromagnetic metals that we tested were about right where the measured ones are large, but 1 to 2 μB too high where those are about 2 μB or less. Plain r²SCAN also gives moments, small or large, to many metals that have no magnetic order.", "Without a U, r²SCAN can turn an insulating sulfide or selenide with moments into a metal, as r²SCAN did GaV₄S₈ in our tests, though most such metals had no gap in HSE06 either."], "caution": "Some of these results are doubtful; see the notes after them.", "values": {"magnetic_order": "antiferromagnetic", "kind_of_order_is_decided_in_this_method": true, "net_moment_μB_per_formula_unit": 0.0, "site_moments_μB": {"Cr": [2.86, -2.86], "Se1": [0.04, -0.04], "Se2": [0.08, -0.08]}, "list_of_orders": [{"order": "the ground state's order (spins opposed in none of the Cr–Cr pairs at 4.33 Å, none at 6.13 Å and all at 6.17 Å)", "energy_meV_per_magnetic_atom": -13.7}, {"order": "spins opposed in half of the Cr–Cr pairs at 4.33 Å, all at 6.13 Å and all at 6.17 Å", "energy_meV_per_magnetic_atom": -9.9}, {"order": "parallel spins", "energy_meV_per_magnetic_atom": 0}, {"order": "spins opposed in half of the Cr–Cr pairs at 4.33 Å, half at 6.13 Å and all at 6.17 Å", "energy_meV_per_magnetic_atom": 6.3}, {"order": "spins opposed in all of the Cr–Cr pairs at 4.33 Å, none at 6.13 Å and all at 6.17 Å", "energy_meV_per_magnetic_atom": 52}]}, "structure": {"cell": {"a": 6.174, "b": 6.133, "c": 6.12, "beta": 90.38}, "sites": [["Cu", "2a", 0, 0, 0], ["Cr", "2d", 0.5, 0, 0.5], ["Se", "4e", 0.1159, 0.107, 0.3867], ["Se", "4e", 0.3894, 0.6196, 0.3824]], "relaxed_in": "r²SCAN", "starting_structure": "a guess, made by putting other elements into another crystal's structure, and relaxing or resizing it with learned potentials"}, "ground_state": {"method": "r²SCAN", "program": "dft", "energy_above_hull_meV_per_atom": 58}, "notes_on_the_results": {"notes": ["By their coarse meshes of k-points, the list's energies can be several meV off.", "Spins are parallel out to 6.13 Å, and opposed in all of the Cr–Cr pairs at 6.17 Å and in all at 7.53 Å. The spins form alternating (100) layers, 6.2 Å apart.", "This is the lowest state found from 11 collinear starts. The list's distances and energies, per Cr, are from rougher runs with fewer k-points, on the structure relaxed from parallel spins. With the full k-points, and relaxed only where that promised a gain, this state lies 11.9 meV per Cr below parallel spins. Relaxing this order promised next to no gain, so its structure is the one to which the parallel start relaxed. The list leaves out further states, from +14.8 up."]}}